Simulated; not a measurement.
{"formula": "WNi6Ag", "space_group": "P4/mmm", "property": "plasma frequency and Fermi velocity", "method": {"name": "r²SCAN", "program": "The DFT code and BoltzTraP2 26.3.1", "known_error": "In our tests on 28 metals, its plasma frequencies missed the measured ones by 13% in the median and were mostly too high, most of all in the magnets Fe and FeSn, at 1.7 and 2.6 times the measured."}, "notes": ["BoltzTraP2 interpolated the bands from 700 irreducible k-points. The sums over the Fermi surface are at 300 K, without spin–orbit coupling. The plasma frequency is Drude's, unscreened. All electrons are taken to have one mean free path λ, which isn't calculated. Correlations that make electrons heavier are left out.", "These are the figures of the magnetic order that is given, and can change much with that order."], "caution": "The crystal's structure or ground state is in some doubt; see the notes after the results.", "structure": {"cell": {"a": 3.62, "c": 7.212}, "sites": [["W", "1a", 0, 0, 0], ["Ni", "1c", 0.5, 0.5, 0], ["Ni", "1d", 0.5, 0.5, 0.5], ["Ni", "4i", 0, 0.5, 0.2381], ["Ag", "1b", 0, 0, 0.5]], "relaxed_in": "r²SCAN", "starting_structure": "a guess, made by putting other elements into a known structure and scaling its cell"}, "values": {"plasma_frequency_eV": 3.01, "rms_fermi_velocity_1e5_m_per_s": 3.15, "resistivity_times_mean_free_path_1e-16_ohm_m2": 19.3, "lowest_plasma_frequency_eV": 1.77, "highest_plasma_frequency_eV": 3.47, "resistivity_times_mean_free_path_along_best_axis_1e-16_ohm_m2": 14.9, "resistivity_times_mean_free_path_along_worst_axis_1e-16_ohm_m2": 47.2}, "ground_state": {"method": "r²SCAN", "program": "dft", "energy_above_hull_meV_per_atom": 104, "magnetic_order": "antiferromagnetic", "kind_of_order_is_decided_in_this_method": false}, "notes_on_the_results": {"notes": ["The plasma frequency is 3.47 eV in the ab plane and 1.77 along c, with a root mean square of 3.01. On their own k-mesh, these sums have 0.41 states per eV and atom at the Fermi level.", "The resistivity times λ is 14.9 × 10⁻¹⁶ Ω m² in the ab plane and 47.2 along c, with a harmonic mean of 19.3.", "The remaining notes are on the crystal's structure and ground state.", "The magnetic order is undecided, since the lowest states are too close to rank with confidence. Only some starts reach its moments, and DFT often gives such a metal moments that the real one lacks, so this one's may not be real."]}, "run_times": {"this_property": ["r²SCAN single point with band energies, 12 runs (16 atoms, 490 k-points, spin-polarised): from 26 s (bands at 50 k-points) to 65 s (bands at 234 k-points) on 16 vCPUs (AMD EPYC), summing to 9.3 min.", "BoltzTraP2, band interpolation and Boltzmann transport, 4 runs (16 atoms, 30 bands): from 8 s (120 irreducible k-points) to 14 s (700 irreducible k-points) on 4 vCPUs (AMD EPYC), summing to 41 s.", "Together these used 2.5 vCPU-hours."]}}